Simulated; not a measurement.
{"property": "segregation of a dopant, solute or vacancy to a planar fault", "host": "Cu", "host_structure": "fcc", "fault": "top of the slip by 1/6[1 1 -2] on (1 1 1)", "guest": "Zr on a site of Cu", "series": ["Guests on sites of Cu at the top of the slip by 1/6[1 1 -2] on (1 1 1) in fcc Cu"], "definition": "A segregation energy is that of the cell with the guest at a site, less that with it at the reference, 11.4 Å from the fault's middle. A negative one means that the fault binds the guest. The crystal has slipped by 0.53 of the vector, where its energy is highest, so a negative one lowers the barrier to slip.", "method": "r²SCAN, with plane waves and PAW, in a fixed periodic cell of 132 sites, in which the faults lie 23 Å apart and the guest 8.8 Å from its images. The learned potential PET-MAD, which knows no charge, relaxed 15 starts, with the guest or its neighbours pushed off each site. r²SCAN relaxed every atom, from each ideal site, keeping each start's symmetry, with each atomic plane's centre held sideways. The plane waves faded out smoothly about a cutoff of 450 eV, with Gaussian smearing of 0.2 eV, and energies are taken to zero width. It was relaxed on 4×4×1 k-points, and its energy is on 7×7×2. The DFT code's search for lower electronic states ran on each final structure, on the coarser mesh, and included magnetic ones. PBEsol and RPBE repeated the main sites as single points on r²SCAN's structures, at 360 and 360 eV. The structures were scaled by 0.997 for PBEsol and 1.027 for RPBE, which brings the pure host to that functional's own volume. There is no spin–orbit coupling, and no vibration or temperature. Neighbours are listed out to 3.08 Å, or to 1.22 times the nearest one's distance if that is more.", "known_errors": "These segregation energies haven't been checked against measurements. Wider or longer cells, or denser k-meshes, moved the energies of ten substitutional solutes in nonmagnetic elemental metals by 0.005 eV (5%) on average, and at most by 0.02. Larger cells weren't tried in compounds. A search with three times the starts and no symmetry changed one of 13 cases drawn at random, none of them an interstitial, by over 0.01 eV. That was Ni in TiN, by 0.06, which can leave its site in several directions. A metal's expansion is an estimate, corrected by the finer mesh's stress and a guessed stiffness, and can differ by 0.05 Å from its relaxed structure's.", "segregation_energy_on_the_site_nearest_the_fault's_middle_eV": {"r2SCAN": -0.137, "PBEsol": -0.141, "RPBE": -0.112}, "agreement": "The methods agree on the sign. They span 0.029, or 22% of their mean size.", "sites": [{"height_ang": -1.06, "segregation_energy_eV": {"r2SCAN": -0.137, "PBEsol": -0.141, "RPBE": -0.112}, "r2SCAN": {"without_the_guest": {"neighbours_ang": "2 Cu at 2.471, 9 Cu at 2.529, 1 Cu at 3.018, 1 Cu at 3.081", "bader_charge_e": 0.0}, "neighbours_ang": "2 Cu at 2.594, 2 Cu at 2.602, 2 Cu at 2.631, 2 Cu at 2.640, 2 Cu at 2.671, 1 Cu at 2.677, 1 Cu at 2.969, 1 Cu at 3.008", "move_off_the_site_ang": 0.06, "bader_charge_e": 1.52, "segregation_on_the_coarser_mesh_eV": -0.127}}, {"height_ang": -3.13, "segregation_energy_eV": {"r2SCAN": -0.036, "PBEsol": -0.036, "RPBE": -0.026}, "r2SCAN": {"without_the_guest": {"neighbours_ang": "12 Cu at 2.529", "bader_charge_e": 0.0}, "neighbours_ang": "6 Cu at 2.618, 2 Cu at 2.640, 1 Cu at 2.649, 3 Cu at 2.655", "move_off_the_site_ang": 0.03, "bader_charge_e": 1.51, "segregation_on_the_coarser_mesh_eV": -0.036}}, {"height_ang": -5.19, "segregation_energy_eV": {"r2SCAN": -0.005}, "r2SCAN": {"without_the_guest": {"neighbours_ang": "12 Cu at 2.528", "bader_charge_e": 0.0}, "neighbours_ang": "6 Cu at 2.618, 6 Cu at 2.644", "move_off_the_site_ang": 0.0, "bader_charge_e": 1.51, "segregation_on_the_coarser_mesh_eV": 0.012}}, {"height_ang": -9.32, "segregation_energy_eV": {"r2SCAN": -0.002}, "r2SCAN": {"without_the_guest": {"neighbours_ang": "12 Cu at 2.528", "bader_charge_e": 0.0}, "neighbours_ang": "6 Cu at 2.618, 6 Cu at 2.643", "move_off_the_site_ang": 0.0, "bader_charge_e": 1.51, "segregation_on_the_coarser_mesh_eV": 0.002}}, {"height_ang": -11.39, "role": "the reference", "stands_at_eV": 0.0, "r2SCAN": {"without_the_guest": {"neighbours_ang": "12 Cu at 2.528", "bader_charge_e": 0.0}, "neighbours_ang": "6 Cu at 2.618, 6 Cu at 2.643", "move_off_the_site_ang": 0.0, "bader_charge_e": 1.51}}], "change_in_the_fault's_energy_for_each_percent_of_those_sites_mJ_per_m2": {"about": "It's an estimate for dilute guests spread at random, with no segregation. One part sums the energies on the 6 atomic planes of Cu nearest the fault, and is uncertain by about 0.9, from the reference alone. The other is from the fault's own stress, as each per cent changes the lattice by +0.346%, taken as alike along all axes.", "r2SCAN": -7.4, "its_parts": {"from_the_sites": -10.3, "from_the_lattice": 2.9}}, "relaxation_volume_at_the_reference_from_the_cell's_pressure_r2SCAN_ang3": 11.9, "clean_fault_r2SCAN": {"energy_mJ_per_m2": 187, "expansion_along_the_normal_ang": 0.06, "volume_for_each_site_ang3": 11.46}, "perfect_crystal_r2SCAN": {"space_group": "Fm-3m (225)", "unstrained_cell_to_which_the_indices_refer": {"a_ang": 3.576, "b_ang": 3.576, "c_ang": 3.576, "alpha": 90.0, "beta": 90.0, "gamma": 90.0}, "bulk_modulus_at_fixed_shape_and_sites_GPa": 162}, "structures_r2SCAN": {"about": "The atoms are those nearest the guest, in Å from it, with z along the fault's normal.", "cell_ang": [[7.585, -4.379, 0.0], [0.0, 8.759, 0.0], [-0.594, -0.343, 22.775]], "at_a_height_of_-1.06_ang": ["Zr 0.000 0.000 0.000", "Cu -0.634 1.176 2.223", "Cu 0.701 -1.138 2.223", "Cu 1.313 -2.246 -0.029", "Cu -1.289 2.261 -0.029", "Cu 1.309 2.280 -0.085", "Cu 2.629 -0.006 -0.085", "Cu -1.343 -2.271 -0.075", "Cu -2.638 -0.027 -0.075", "Cu -0.005 1.505 -2.206", "Cu 1.301 -0.757 -2.206", "Cu -1.310 -0.756 -2.209", "Cu -1.846 -1.066 2.066", "Cu 1.906 1.100 2.051", "Cu 0.000 -2.890 -2.120", "Cu -2.503 1.445 -2.120", "Cu 2.501 1.444 -2.143", "Cu -0.582 -3.256 2.073", "Cu -3.111 1.124 2.073", "Cu 3.186 -1.080 2.072", "Cu 0.658 3.299 2.072", "Cu -0.604 -0.349 4.186", "Cu 3.775 2.179 -0.073", "Cu -1.879 3.335 2.097", "Cu 1.949 -3.295 2.097", "Cu -0.001 -4.368 -0.062", "Cu -3.784 2.183 -0.062", "Cu -1.259 3.669 -2.141", "Cu 2.548 -2.925 -2.141", "Cu 3.811 -0.750 -2.156"], "at_the_reference": ["Zr 0.000 0.000 0.000", "Cu 1.309 2.267 0.000", "Cu 2.618 0.000 0.000", "Cu -1.309 -2.267 0.000", "Cu 1.309 -2.267 0.000", "Cu -2.618 0.000 0.000", "Cu -1.309 2.267 0.000", "Cu -1.314 -0.759 -2.164", "Cu -1.315 0.760 2.164", "Cu -0.001 1.518 -2.164", "Cu 0.001 -1.518 2.164", "Cu 1.315 -0.760 -2.164", "Cu 1.314 0.759 2.164", "Cu -2.505 -1.446 2.070", "Cu 2.505 1.446 -2.070", "Cu 2.505 -1.446 2.070", "Cu 0.000 -2.893 -2.070", "Cu 0.000 2.893 2.070", "Cu -2.505 1.446 -2.070", "Cu 3.793 2.190 0.000", "Cu 0.000 4.379 0.000", "Cu 3.793 -2.190 0.000", "Cu 3.813 -0.745 -2.087", "Cu -2.552 2.929 2.087", "Cu -1.261 3.674 -2.087", "Cu -1.261 -3.674 2.087", "Cu 1.261 3.674 -2.087", "Cu 1.261 -3.674 2.087", "Cu 2.552 -2.929 -2.087", "Cu -3.813 0.745 2.087"]}, "run_times": ["r²SCAN relaxation of the perfect crystal, in the DFT code (1 atoms): 12 s on 8 vCPUs (AMD EPYC).", "r²SCAN single points of the perfect crystal, in the DFT code (11 atoms): 170 s on 8 vCPUs (AMD EPYC).", "r²SCAN relaxations and single points along a slip, in the DFT code, 2 runs (11 atoms): 108 to 1,056 s each on 16 vCPUs (AMD EPYC).", "a search of a guest's sites and forms on the learned potential PET-MAD (132 atoms): 46 s on 16 vCPUs (Intel Xeon).", "r²SCAN runs of the wide cell without a guest, in the DFT code, 2 runs (132 atoms): 88 to 477 s each on 16 vCPUs (AMD EPYC).", "r²SCAN relaxation and single point of a guest at one site, in the DFT code, 5 runs (132 atoms): 872 to 1,158 s each on 16 vCPUs (AMD EPYC).", "PBEsol search for the perfect crystal's volume, in the DFT code (1 atoms): 4 s on 8 vCPUs (AMD EPYC).", "PBEsol single points on r²SCAN's structures, in the DFT code, 3 runs (132 atoms): 309 to 586 s each on 16 vCPUs (AMD EPYC).", "RPBE search for the perfect crystal's volume, in the DFT code (1 atoms): 6 s on 8 vCPUs (AMD EPYC).", "RPBE single points on r²SCAN's structures, in the DFT code, 3 runs (132 atoms): 346 to 677 s each on 16 vCPUs (AMD EPYC)."]}